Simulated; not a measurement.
{"film": "amorphous In₂O₃", "defect": "one added F", "series": "Added F atoms in amorphous In₂O₃, from site to site", "method": "Plane-wave PAW DFT in our DFT code, at the one k-point (¼, ¼, ¼) and at the film's own fixed lattice. r²SCAN found the structures, with the middle of a smooth cutoff at 330 eV in the searches and then at 540 eV. HSE06, DD-PBE0 and HISS are single points at those structures, at 510 eV. DD-PBE0 has 1/ε∞ = 0.243 of exact exchange, by the film's calculated ε∞, and HISS is a double range-separated hybrid. An even number of electrons was relaxed without spin, and then tested for a lower magnetic state in r²SCAN, but not in the hybrids. \"HSE06, relaxed\" is no single point, but has each structure converged again in HSE06. At each charge DFT relaxed starting structures about the site. Where a first round of those gave a form of the wanted sort, with an even number of electrons, a learned potential proposed more. The lowest form of that sort was taken, which needn't be the lowest in the cell. Where hops were searched, it then settled, step by step, into any lower minimum that it reaches with its charge kept, either over less than 0.2 eV or, if that minimum is no hop away, by a way no higher than its lowest hop. The film wasn't annealed about it. Only the ion F⁻ was searched, between the film's atoms or in the place of an O that it pushes out. The first starts lay within about 3.5 Å of the chosen O, and were followed wherever they relaxed to. A hop moves the defect by over 1.5 Å, or changes which anions are bonded to each other. It keeps its charge all the way, and in r²SCAN has a barrier back of at least 0.15 eV. Ways on which the charge leaves for a band weren't aimed at, and don't count. A move of under 2.5 Å counts only if the ion both loses a metal and gains one. Changing places with an O was hardly searched. A hop may only cross the void that it's in, and leaving that can take several times as much, so the lowest doesn't show how mobile it is. A hop's barrier is r²SCAN's highest saddle over the start, with no zero-point energy or correction for images. Where it has several, those within 0.1 eV of that one were tested too, and some lower ones, as where its prefactor is large. Its rate adds the waiting time over any of them that lengthens the wait by a quarter or more in some method. An untested one may still be the slowest. A rate is along that one way, and counts no time in any minimum but the start. A hop's end may fall further. A single hop may be undone, so these aren't the activation energies of diffusion. Climbing-image nudged elastic bands (NEBs) ran towards the likeliest neighbouring minima. A saddle was sought at each hump, and any that converged was relaxed down both sides, until saddles, or NEBs with no hump, joined the two ends, or a few rounds had run. The lowest hops found are given, with each sort of end in turn. Rates are from harmonic transition-state theory with quantum modes and no thermal expansion, times Skodje and Truhlar's tunnelling factor for a parabolic barrier. A prefactor is one saddle's rate divided by exp(−barrier/kT), so it includes the zero-point energy, which the barrier leaves out. Every method's rate has r²SCAN's prefactor, in which any other mode within 15 cm⁻¹ of zero counts as 15. The modes are the whole cell's, at the lower cutoff. Structures and charges are r²SCAN's. A way that was still unjoined after a few rounds of NEBs was dropped, unless those put it under every joined hop, in which case more were run. In, Ga and Zn count as bonded to O, F or N within 2.65, 2.35 and 2.5 Å, and to Cl within 0.35 more. Two anions are bonded within 2.1 Å, or 2.3 with Cl. A metal's count of O leaves out an added O₂. Its bond to O is broken or made if it passes that length by 0.15 Å on both sides.", "film's_making": "The film is modelled by 7 cubic, periodic and stoichiometric cells of 180 atoms, with no surface and no hydrogen of their own. A learned potential cooled each from a melt, at 30 K/ps from 1,900 to 700 K, at no pressure. Most compositions were cooled more slowly, but those like this one then tend to crystallise. 5 more of this film's cells were dropped for beginning to crystallise. r²SCAN relaxed the cells to zero pressure, though a cube keeps a shear stress of about 1 GPa, and aged them: it put a vacancy (neutral, and +2) or a proton at each O, or a hydride beside each metal atom, relaxed, undid that and relaxed again, and kept any form that was over 0.04 eV lower with no O–O or metal–metal bond. A wider search can still find lower ones. A sputtered or ALD film isn't made so, and its structure may differ.", "known_errors": "At 14 sites of seven such defects in two compositions, r²SCAN's search was repeated with about twice the starts and paths. Two, of F and Cl in an O's place, found lower starts and hadn't ended. Of the others' 14 lowest barriers, eight stayed within 0.05 eV, and six fell, by 3 to 23%, so a lower hop is often missed. Converged again in cells four times as large, in r²SCAN at the lower cutoff, 13 barriers moved by 0.06 eV (root mean square; 4% of their mean), and one of them by about 20%. Another, which moves 26 atoms, didn't converge there. At the same structures, 94 r²SCAN barriers, none of them O₂'s, differed in VASP by 0.05 eV (root mean square; 4% of their mean), and the oxide ion's by 9%. Against the RPA at the same structures, 131 barriers of F, Cl, N₂ and the oxide ion differed by 8% in r²SCAN, 4% in HSE06, 5% in DD-PBE0 and 14% in HISS (root mean squares, over their mean of 1.3 eV). These defects' prefactors weren't tested, and nor was the harmonic approximation.", "lab_check": "We know of no measured barrier or rate that is surely this defect's, so these values are unchecked.", "cell": {"atoms": "In72 O108", "side_Å": 13.43, "film's_density_g/cm³": 6.77}, "site": "cell 5, site 153, an O that was chosen at random, apart from its cell's others", "charges": [{"charge": "−1", "start": {"it_is": "a fluoride ion", "its_anions": [{"atom": "F", "its_metals_(and_how_many_O_each_has)": "In at 2.20 Å (5 O), In at 2.23 Å (5 O), In at 2.25 Å (5 O)", "Bader_charge_e": -0.8}]}, "search": "21 relaxations at neighbouring places, 26 NEBs and 27 saddles, some of which may be the same", "hops": [{"hop": "F moves to another place", "its_move_Å": 2.51, "its_metals": {"kept": "In", "lost": "In2", "gained": "In"}, "saddles_on_the_way": 1, "film's_change": {"furthest_move": "F by 2.51 Å", "move_over_0.5_Å": "1 F, 4 O and 1 In", "bonds_broken": "5 In–O", "bonds_made": "6 In–O"}, "saddle": {"its_unstable_mode_moves_most": "F", "its_anions": [{"atom": "F", "its_metals_(and_how_many_O_each_has)": "In at 2.09 Å (4 O), In at 2.24 Å (5 O)", "Bader_charge_e": -0.81}], "atoms_within_3.5_Å_of_the_moving_F_xyz": "F 0.00 0.00 0.00; In 1.34 -1.23 1.02; In -0.53 -0.37 -2.15; O -1.68 1.53 1.27; O -0.55 -2.26 -1.28; O -0.62 1.78 -2.00; In 0.05 1.18 2.51; In -2.79 -0.08 0.45; O 1.97 0.47 2.00; O -0.01 -1.19 2.72; O -2.64 -0.10 -1.64; In -0.83 3.07 -0.23; O 3.02 -1.13 -0.39; O 1.38 0.09 -2.97; O 0.45 3.08 1.54", "imaginary_wavenumber_cm⁻¹": 55}, "end": {"it_is": "a fluoride ion", "its_anions": [{"atom": "F", "its_metals_(and_how_many_O_each_has)": "In at 2.13 Å (5 O), In at 2.24 Å (5 O)", "Bader_charge_e": -0.81}]}, "end_over_the_start_eV": {"r²SCAN": 1.0, "HSE06": 1.0, "DD-PBE0": 1.0, "HISS": 1.11, "HSE06, relaxed": 1.04}, "barrier_eV": {"r²SCAN": 1.17, "HSE06": 1.1, "DD-PBE0": 1.1, "HISS": 1.16, "HSE06, relaxed": 1.15}, "barrier's_range_across_methods": {"eV": 0.06, "percent_of_their_mean": 6}, "zero-point_change_eV": 0.0, "rates": {"100 °C": {"prefactor_THz": 42.0, "log10_of_the_rate_per_second": {"r²SCAN": -2.1, "HSE06": -1.3, "DD-PBE0": -1.3, "HISS": -2.0, "HSE06, relaxed": -1.8}, "range_in_decades": 0.8}, "250 °C": {"prefactor_THz": 45.0, "log10_of_the_rate_per_second": {"r²SCAN": 2.4, "HSE06": 3.0, "DD-PBE0": 3.0, "HISS": 2.5, "HSE06, relaxed": 2.6}, "range_in_decades": 0.6}, "400 °C": {"prefactor_THz": 46.0, "log10_of_the_rate_per_second": {"r²SCAN": 4.9, "HSE06": 5.4, "DD-PBE0": 5.4, "HISS": 5.0, "HSE06, relaxed": 5.1}, "range_in_decades": 0.5}}}, {"hop": "F moves to another place", "its_move_Å": 3.44, "its_metals": {"kept": "In", "lost": "In2", "gained": "In3"}, "saddles_on_the_way": 1, "film's_change": {"furthest_move": "F by 3.44 Å", "move_over_0.5_Å": "1 F, 1 O and 1 In", "bonds_broken": "1 In–O", "bonds_made": "2 In–O"}, "saddle": {"its_unstable_mode_moves_most": "F", "its_anions": [{"atom": "F", "its_metals_(and_how_many_O_each_has)": "In at 2.10 Å (4 O), In at 2.24 Å (6 O), In at 2.43 Å (4 O)", "Bader_charge_e": -0.8}], "atoms_within_3.5_Å_of_the_moving_F_xyz": "F 0.00 0.00 0.00; In 0.74 1.02 -1.68; In 0.07 -2.21 -0.37; O -1.33 -1.37 1.44; In -0.37 0.23 2.39; O 0.44 1.88 1.49; O 1.15 -1.06 -1.93; O -1.88 -1.74 -1.28; In -2.82 -0.50 0.13; O -1.17 0.94 -2.59; O 1.73 -2.69 0.76; O 1.11 2.96 -1.27; O 1.25 -0.76 3.17; O -3.11 1.53 0.50", "imaginary_wavenumber_cm⁻¹": 98}, "end": {"it_is": "a fluoride ion", "its_anions": [{"atom": "F", "its_metals_(and_how_many_O_each_has)": "In at 2.23 Å (5 O), In at 2.29 Å (5 O), In at 2.45 Å (6 O), In at 2.62 Å (5 O)", "Bader_charge_e": -0.82}]}, "end_over_the_start_eV": {"r²SCAN": 0.66, "HSE06": 0.79, "DD-PBE0": 0.78, "HISS": 0.93, "HSE06, relaxed": 0.8}, "barrier_eV": {"r²SCAN": 1.19, "HSE06": 1.18, "DD-PBE0": 1.18, "HISS": 1.23, "HSE06, relaxed": 1.21}, "barrier's_range_across_methods": {"eV": 0.06, "percent_of_their_mean": 5}, "zero-point_change_eV": 0.01, "rates": {"100 °C": {"prefactor_THz": 4.6, "log10_of_the_rate_per_second": {"r²SCAN": -3.4, "HSE06": -3.3, "DD-PBE0": -3.3, "HISS": -4.0, "HSE06, relaxed": -3.7}, "range_in_decades": 0.8}, "250 °C": {"prefactor_THz": 5.1, "log10_of_the_rate_per_second": {"r²SCAN": 1.2, "HSE06": 1.4, "DD-PBE0": 1.3, "HISS": 0.8, "HSE06, relaxed": 1.0}, "range_in_decades": 0.5}, "400 °C": {"prefactor_THz": 5.3, "log10_of_the_rate_per_second": {"r²SCAN": 3.8, "HSE06": 3.9, "DD-PBE0": 3.9, "HISS": 3.5, "HSE06, relaxed": 3.7}, "range_in_decades": 0.4}}}], "barriers_of_the_other_hops_that_were_found,_in_r²SCAN_at_the_lower_cutoff_eV": [1.66, 2.0, 2.02]}], "note_on_the_runs": "A run of rough relaxations has up to four, with the time of all and the steps of the longest.", "run_times": ["rough r²SCAN relaxations of a search, in our DFT code, 6 runs (181 atoms): 205 to 1,754 s each on 4 vCPUs (AMD EPYC, Intel Xeon).", "rough r²SCAN bands, with their saddles and descents, in our DFT code, 26 runs (181 atoms): 253 to 8,361 s each on 4 vCPUs (AMD EPYC, Intel Xeon).", "r²SCAN saddle search and single point, in our DFT code, 2 runs (181 atoms): 250 to 264 s each on 8 vCPUs (AMD EPYC).", "single points in HSE06, DD-PBE0, HISS, with the search for lower states, in our DFT code, 3 runs (181 atoms): 981 to 1,964 s each on 16 vCPUs (AMD EPYC, Intel Xeon).", "HSE06 saddle search and single point, in our DFT code, 2 runs (181 atoms): 978 to 1,282 s each on 16 vCPUs (AMD EPYC).", "r²SCAN relaxation and single point, in our DFT code, 2 runs (181 atoms): 230 s each on 8 vCPUs (AMD EPYC).", "HSE06 relaxation and single point, in our DFT code (181 atoms): 26 s on one H100.", "the whole cell's rough r²SCAN force constants, by finite differences, in our DFT code (181 atoms): 17,968 s on 4 vCPUs (AMD EPYC).", "the whole cell's rough r²SCAN force constants, by finite differences, in our DFT code, 2 runs (181 atoms): 246 to 308 s each on one H100.", "single points in HSE06, DD-PBE0, HISS, with the search for lower states, in our DFT code (181 atoms): 55 s on one H100.", "HSE06 relaxation and single point, in our DFT code (181 atoms): 1,145 s on 16 vCPUs (Intel Xeon)."]}